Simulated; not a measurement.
{"formula": "Sr11Ca", "space_group": "P4/mmm", "property": "relaxed structure and formation energy", "method": {"name": "r²SCAN", "program": "dft", "known_error": "On alloys and other crystals with few anions or none in our tests, it missed measured formation enthalpies by 0.05 eV per atom and volumes by 1.5% on average. Its competing phases and elements may have used one too. Put on one zero, their energies agreed within 0.13 meV per atom in nine of ten, but about one magnetic run in fifty ended in another state."}, "notes": ["A learned potential took the relaxation's first steps, and DFT finished it. No distortion of lower symmetry was looked for, except any that an order of spins or orbitals brings, so the crystal may be unstable against one.", "The hull is built from a list of measured and predicted phases of these elements, in the same method. Most of those were relaxed by a learned potential and then loosely by DFT, which in a few left the potential's cell as it was.", "The states at the Fermi level are averaged over about 0.1 eV.", "A label such as Sr1 counts that element's sites, in the structure's order.", "The formation energy is relative to fcc Sr (ferromagnetic in r²SCAN, unlike the real metal; the moments lower that metal by about 8 meV per Sr atom) and fcc Ca.", "Our list of phases has no other structure of this formula, so none was compared."], "caution": "Some of these results are doubtful; see the notes after them.", "values": {"formation_energy_eV_per_atom": 0.007, "energy_above_hull_meV_per_atom": 9, "cohesive_energy_eV_per_atom": 1.81, "band_gap_eV": 0.0, "states_at_fermi_level_per_eV_per_atom": 0.66, "unenhanced_sommerfeld_coefficient_mJ_per_K2_per_mol_of_atoms": 1.56, "density_g_per_cm3": 2.49, "volume_Å3_per_atom": 55.9, "magnetic_order": "ferromagnetic", "kind_of_order_is_decided_in_this_method": false, "net_moment_μB_per_formula_unit": 2.18, "dimensions_of_bonding": 3, "is_polar": false, "nearest_neighbours_Å": {"Sr–Ca": 4.21, "Sr–Sr": 4.21}, "neighbours": {"Sr1": "8 Sr at 4.21 Å and 4 Ca at 4.30 Å [cuboctahedron]", "Sr2": "12 Sr (4 at 4.30, 4 at 4.32 and 4 at 4.33 Å) [cuboctahedron]", "Sr3": "12 Sr (4 at 4.30, 4 at 4.32 and 4 at 4.33 Å) [cuboctahedron]", "Sr4": "12 Sr (4 at 4.30, 4 at 4.32 and 4 at 4.33 Å) [cuboctahedron]", "Sr5": "10 Sr at 4.21 to 4.33 Å and 2 Ca at 4.21 Å [cuboctahedron]", "Ca": "12 Sr (8 at 4.21 and 4 at 4.30 Å) [cuboctahedron]"}, "lowest_mixture_of_other_formulas": [{"formula": "Sr", "share_of_atoms": 0.75}, {"formula": "Sr2Ca", "space_group": "P-3m1", "share_of_atoms": 0.25, "formation_energy_eV_per_atom": -0.01, "structure_is_from": "our own calculations"}], "energy_above_that_mixture_meV_per_atom": 9}, "structure": {"cell": {"a": 6.088, "c": 18.098}, "sites": [["Sr", "1a", 0, 0, 0], ["Sr", "2e", 0, 0.5, 0.5], ["Sr", "2g", 0, 0, 0.3297], ["Sr", "2h", 0.5, 0.5, 0.3304], ["Sr", "4i", 0, 0.5, 0.1604], ["Ca", "1c", 0.5, 0.5, 0]], "relaxed_in": "r²SCAN", "before_relaxation": {"source": "a guess, made by putting other elements into another crystal's structure, and relaxing or resizing it with learned potentials", "space_group": "P4/mmm", "cell": {"a": 6.024, "c": 18.414}, "sites": [["Sr", "1a", 0, 0, 0], ["Sr", "2e", 0, 0.5, 0.5], ["Sr", "2g", 0, 0, 0.3299], ["Sr", "2h", 0.5, 0.5, 0.3308], ["Sr", "4i", 0, 0.5, 0.1612], ["Ca", "1c", 0.5, 0.5, 0]]}}, "notes_on_the_results": {"notes": ["The relaxed crystal is itself among the listed phases, one built by analogy with a form of Ba₂Sr₉Ca.", "The magnetic order is undecided, since the lowest states are too close to rank with confidence. DFT often gives a metal weak moments that the real one lacks, so this one's may not be real."]}, "run_times": {"relaxation_and_ground_state": ["The learned potential PET-MAD, first guess at the structure, which DFT may not use (12 atoms): 18 s on 4 vCPUs (AMD EPYC).", "r²SCAN single point, 13 runs (12 atoms): from 13 s (50 k-points, light settings) to 2.4 min (50 k-points, spin-polarised, light settings) on 4 vCPUs (AMD EPYC), summing to 11 min.", "r²SCAN relaxation, 3 runs (12 atoms): from 16 s (128 k-points, 4 steps) to 77 s (128 k-points, spin-polarised, 5 steps) on 16 vCPUs (AMD EPYC), summing to 2.3 min.", "r²SCAN single point with band energies (12 atoms, 128 k-points, bands at 61 k-points, spin-polarised): 67 s on 16 vCPUs (AMD EPYC).", "Together these used 1.7 vCPU-hours."]}}